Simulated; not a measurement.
{"subject": "Segregation of N to the Σ13 (510)[001] symmetric tilt boundary of Cu (fcc)", "series": ["Guests at the Σ13 (510)[001] symmetric tilt boundary of Cu (fcc), in which the guest changes", "N at the grain boundaries of Cu (fcc), in which the boundary changes", "N at the Σ13 (510)[001] symmetric tilt boundary of fcc metals, in which the host changes"], "method": "Plane-wave PAW r²SCAN, at a cutoff of 510 eV, with no spin–orbit coupling, zero-point energy or entropy. The periodic cell has 204 sites and one guest for every 0.98 nm² of the boundary, 9.1 Å from its images. Its size is fixed, and its second boundary, whose atoms are held, is 12.1 Å away. The learned potential PET-MAD proposed forms at the boundary from 72 starts. r²SCAN relaxed 7 of those forms, mostly the likeliest to be lowest. The perfect crystal, in a cell of 108 sites, was searched likewise. The starts had the guest both on sites and in holes, and an atom that it replaces goes to the perfect crystal. A guest beside a vacancy wasn't tried, and a large one may lie lower there. Relaxations ran to 0.015 eV/Å, looser than the program's default, on 4 k-points with a Gaussian smearing of 0.25 eV. Each energy is a single point on 25 k-points, at a smearing of 0.15 eV, with a search for lower electronic states, extrapolated to no smearing. In those the program solves a few k-points and interpolates to the rest, which isn't its default, and the search's trials take a coarser mesh. The other cells' meshes are about as dense. The other methods are such single points on r²SCAN's lowest structures, scaled to their own volume of Cu: PBEsol (480 eV, lengths × 0.9964) and RPBE (480 eV, lengths × 1.0269). Neighbours are an element's atoms up to 1.25 times as far as its nearest. A segregation energy is a form's energy less that of the guest's lowest form in the perfect crystal, so a negative one means that the boundary binds it. Whether the guest would dissolve or precipitate isn't tested.", "known_errors": "In our tests on 14 cases in metals, twice the area moved the lowest segregation energy by 0.04 eV on average (6% of the mean size, and at most 0.20 eV), and the change in the work of separation by 0.05 eV on average (5% of the mean size, and at most 0.39 eV). Harder searches on other potentials found a form over 0.05 eV lower, in the bulk or at the boundary, in none of 40 random cases, and on the faces in 1 of 40.", "lab_check": "This sort missed its lab check, of segregation energies in metals. Differences between guests' enthalpies in one metal were off by 0.43 eV, or 139% of their measured size. The median of three of our higher-energy boundaries stood for a polycrystal. Ours is the lowest site's energy at 0 K, while a measurement is made hot, and averages over many sites.", "clean_boundary": {"method": "r²SCAN", "crystal": "fcc", "sigma": 13, "disorientation_deg": 22.62, "energy_J_m2": 0.942, "excess_volume_A": 0.22, "work_of_separation_J_m2": 2.78, "roomiest_hole_radius_A": 2.04, "roomiest_hole_radius_in_the_bulk_A": 1.79, "repeat_in_coincidence_cells": 1, "found_by": "A search of 1,031 trials on interatomic potentials, ranked by the learned PET-MAD, varied the grains' slide, the boundary's number of atoms and its repeat, at the crystal's composition. r²SCAN relaxed the lowest candidates, and this is the lowest of those that ended soundly, or the simplest that ties with it. Another form lies within 3% of its energy."}, "in_the_perfect_crystal": [{"form": "interstitial", "r²SCAN": {"nearest_site_of_the_clean_cell_A": 1.79, "guest_to_neighbours_A": {"Cu": [1.91, 1.91, 1.91, 1.91, 1.91, 1.91]}, "guest_Voronoi_volume_A3": 7.0, "largest_move_of_the_host_A": 0.13, "guest_Bader_charge_e": -1.26}}, {"form": "off its site, with one Cu site left empty 1.6 Å away", "r²SCAN": {"site_without_the_guest": {"neighbours": "12 Cu at a mean 2.53 Å", "Voronoi_volume_A3": 11.4}, "guest_off_that_site_A": 1.63, "guest_to_neighbours_A": {"Cu": [1.88, 1.89, 1.89, 1.89, 1.98]}, "guest_Voronoi_volume_A3": 9.6, "largest_move_of_the_host_A": 0.1, "guest_Bader_charge_e": -1.16, "above_the_lowest_eV": 0.8}}], "at_the_boundary": [{"form": "interstitial, 0.2 Å from the plane", "such_places_per_nm2": 3.07, "r²SCAN": {"nearest_site_of_the_clean_cell_A": 1.77, "guest_to_neighbours_A": {"Cu": [1.92, 1.98, 1.99, 1.99, 2.02, 2.1]}, "guest_Voronoi_volume_A3": 8.1, "largest_move_of_the_host_A": 0.31, "guest_Bader_charge_e": -1.25, "segregation_energy_eV": -1.08}}, {"form": "interstitial, on the plane", "such_places_per_nm2": 3.07, "r²SCAN": {"nearest_site_of_the_clean_cell_A": 1.76, "guest_to_neighbours_A": {"Cu": [1.93, 1.93, 1.96, 1.98, 1.99, 2.01]}, "guest_Voronoi_volume_A3": 7.7, "largest_move_of_the_host_A": 0.25, "guest_Bader_charge_e": -1.25, "segregation_energy_eV": -0.72}}, {"form": "interstitial, 1.5 Å from the plane", "such_places_per_nm2": 6.14, "r²SCAN": {"nearest_site_of_the_clean_cell_A": 1.52, "guest_to_neighbours_A": {"Cu": [1.94, 1.97, 2.0, 2.02, 2.02]}, "guest_Voronoi_volume_A3": 8.6, "largest_move_of_the_host_A": 0.42, "guest_Bader_charge_e": -1.18, "segregation_energy_eV": -0.67}}, {"form": "interstitial, 1.0 Å from the plane", "such_places_per_nm2": 12.27, "r²SCAN": {"nearest_site_of_the_clean_cell_A": 1.42, "guest_to_neighbours_A": {"Cu": [1.87, 1.88, 1.94, 2.02, 2.06]}, "guest_Voronoi_volume_A3": 8.9, "largest_move_of_the_host_A": 0.49, "guest_Bader_charge_e": -1.17, "segregation_energy_eV": -0.59}}, {"form": "interstitial, on the plane", "such_places_per_nm2": 3.07, "r²SCAN": {"nearest_site_of_the_clean_cell_A": 1.86, "guest_to_neighbours_A": {"Cu": [2.01, 2.11, 2.12, 2.14, 2.14, 2.14, 2.14]}, "guest_Voronoi_volume_A3": 8.4, "largest_move_of_the_host_A": 0.15, "guest_Bader_charge_e": -1.17, "segregation_energy_eV": -0.36}}, {"form": "in place of Cu, on the plane (the tightest site)", "such_places_per_nm2": 3.07, "r²SCAN": {"site_without_the_guest": {"neighbours": "10 Cu at a mean 2.41 Å", "Voronoi_volume_A3": 10.6}, "guest_off_that_site_A": 0.72, "guest_to_neighbours_A": {"Cu": [1.94, 1.94, 2.06, 2.06, 2.07, 2.07]}, "guest_Voronoi_volume_A3": 8.9, "largest_move_of_the_host_A": 0.34, "guest_Bader_charge_e": -1.15, "segregation_energy_eV": -0.34}}], "lowest_form": {"segregation_energy_eV": {"r²SCAN": -1.08, "PBEsol": -1.03, "RPBE": -0.84}, "agreement": "The methods agree on the sign. In r²SCAN, PBEsol and RPBE the boundary binds the guest. They span 0.24 eV, or 22% of the largest."}, "cohesion": {"method": "The cell is parted at the weakest cut that was found for the clean boundary (others may be as weak) by 13 Å of vacuum, with a dipole correction, and relaxed. The change in the work of separation is the guest's energy on the faces less that in its lowest form at the boundary (Rice and Wang's measure), so a positive one strengthens it and a negative one embrittles it. This is ideal brittle parting, with no plasticity, and it matters only as far as the guest gathers there. r²SCAN relaxed 5 of the potential's forms on the faces.", "lab_check": "This sort passed its lab check, of the sign of a guest's effect on cohesion in metals. Most of those measurements are loose, and the size of the change is unchecked.", "with_the_guest_in_its_lowest_form_on_or_just_under_either_face": {"form": "added, 0.2 Å beneath the outermost plane of a face", "r²SCAN": {"guest_to_neighbours_A": {"Cu": [1.89, 1.89, 1.89, 1.9, 2.2]}, "largest_move_of_the_host_A": 0.13, "guest_Bader_charge_e": -1.19, "change_in_work_function_eV": 0.08, "segregation_energy_eV": -1.61}, "change_in_work_of_separation_eV_per_guest": {"r²SCAN": -0.54, "PBEsol": -0.61, "RPBE": -0.57}, "at_this_coverage": {"r²SCAN": {"J_m2": -0.09, "percent_of_the_clean_work": -3.2}}, "agreement": "The methods agree on the sign. In r²SCAN, PBEsol and RPBE it lowers the work of separation of the boundary. They span 0.07 eV, or 11% of the largest."}, "with_the_guest_left_where_that_cut_finds_it": {"form": "added, 0.5 Å beneath the outermost plane of a face, though open to the vacuum", "r²SCAN": {"guest_to_neighbours_A": {"Cu": [1.89, 1.89, 1.9, 1.9, 2.18]}, "largest_move_of_the_host_A": 0.16, "guest_Bader_charge_e": -1.19, "change_in_work_function_eV": 0.06, "segregation_energy_eV": -1.54}, "change_in_work_of_separation_eV_per_guest": {"r²SCAN": -0.46, "PBEsol": -0.53, "RPBE": -0.5}, "at_this_coverage": {"r²SCAN": {"J_m2": -0.08, "percent_of_the_clean_work": -2.7}}, "agreement": "The methods agree on the sign. In r²SCAN, PBEsol and RPBE it lowers the work of this parting, which isn't the easiest. They span 0.07 eV, or 13% of the largest."}}, "structure": {"about": "The lowest form at the boundary, relaxed in r²SCAN, in Å, from the guest outwards. The boundary is normal to z.", "cell": [[10.727, 0.0, 0.0], [0.0, 9.116, 0.0], [0.0, 0.0, 24.288]], "atoms": "N 0.00 0.00 0.00; Cu 0.01 1.62 1.03; Cu 0.00 -1.96 -0.26; Cu -1.92 -0.12 -0.49; Cu 1.92 -0.13 -0.49; Cu 0.00 1.49 -1.37; Cu 0.01 -0.57 2.02; Cu 0.00 -0.61 -2.59; Cu -1.81 -2.21 1.71; Cu 1.81 -2.21 1.70; Cu -1.81 1.19 2.59; Cu 1.81 1.19 2.59; Cu -1.80 -2.20 -2.18; Cu 1.81 -2.20 -2.18; Cu 0.00 3.65 -0.23; Cu -1.81 1.13 -2.97; Cu 1.81 1.13 -2.98; Cu -3.54 1.51 0.94; Cu 3.55 1.51 0.94; Cu -1.79 3.35 1.31; Cu 1.79 3.35 1.31; Cu -3.62 -1.93 -0.24; Cu 3.63 -1.94 -0.24; Cu -1.80 3.28 -1.74; Cu 1.80 3.28 -1.74; Cu -3.57 -0.58 2.03; Cu 3.58 -0.58 2.03; Cu -1.80 -3.74 -0.24; Cu 1.81 -3.74 -0.24; Cu 0.00 -3.89 1.54; Cu 3.66 1.50 -1.39; Cu -3.66 1.50 -1.39; Cu 0.00 3.06 2.97; Cu 0.00 0.85 4.23; Cu -1.79 -0.89 3.89; Cu 1.79 -0.89 3.89; Cu 0.00 -3.90 -2.01; Cu 0.00 -2.54 3.58; Cu -3.60 -0.60 -2.49; Cu 3.61 -0.60 -2.49; Cu 0.00 2.98 -3.36; Cu 0.00 0.84 -4.69; Cu -1.80 -0.90 -4.37; Cu 1.80 -0.90 -4.37; Cu 0.00 -2.59 -4.06; Cu -3.58 3.61 -0.22; Cu 3.58 3.61 -0.22; Cu -5.36 -0.07 -0.08; Cu -3.58 -3.91 1.55; Cu -3.58 3.02 2.94; Cu 3.59 -3.91 1.55; Cu 3.58 3.02 2.94; Cu -3.59 0.85 4.24; Cu 3.59 0.85 4.24; Cu -1.79 2.66 4.63; Cu 1.79 2.66 4.63; Cu -3.58 -2.56 3.59; Cu 3.58 -2.56 3.59; Cu -3.58 -3.93 -2.01; Cu 1.80 -4.27 3.29; Cu 3.58 -3.93 -2.01; Cu -1.79 -4.28 3.29; Cu -3.58 2.99 -3.40; Cu 3.58 3.00 -3.40; Cu 0.00 -1.19 5.70; Cu 3.57 0.83 -4.71; Cu -3.57 0.83 -4.71; Cu 1.78 2.62 -5.06; Cu -1.79 2.62 -5.06; Cu 1.79 -4.32 -3.73; Cu -1.79 -4.32 -3.73; Cu 3.58 -2.58 -4.06; Cu -3.58 -2.58 -4.06; Cu -5.36 -2.18 1.68; Cu -5.36 1.14 2.51; Cu -5.36 -2.22 -2.17; Cu 5.36 1.15 -3.05; Cu 0.00 -1.20 -6.16; Cu 1.79 0.54 6.00; Cu -1.79 0.54 6.00; Cu 1.79 -2.92 5.38; Cu -1.79 -2.92 5.38; Cu -5.36 3.30 1.30; Cu -5.36 3.31 -1.76; Cu -5.36 -3.76 -0.23; Cu -5.36 -0.89 3.90; Cu 0.00 4.45 5.01; Cu 1.78 0.52 -6.47; Cu 0.00 2.28 6.33; Cu -1.79 0.52 -6.47; Cu 1.79 -2.95 -5.83; Cu -1.79 -2.95 -5.83; Cu 3.57 -1.19 5.71; Cu -3.58 -1.19 5.71; Cu 5.36 -0.91 -4.36; Cu 0.00 4.40 -5.44; Cu 0.00 2.26 -6.79; Cu 3.57 -1.21 -6.17; Cu -3.58 -1.21 -6.17; Cu -5.36 2.64 4.61; Cu 3.58 4.43 5.00; Cu -3.58 4.43 5.00; Cu -5.36 -4.29 3.27; Cu 3.58 2.28 6.34; Cu -3.58 2.28 6.34; Cu -0.01 0.23 7.81; Cu 1.78 -1.50 7.48; Cu -0.01 -3.29 7.11; Cu 5.36 -4.31 -3.74; Cu -1.79 -1.50 7.48; Cu 5.36 2.63 -5.08; Cu 3.57 4.41 -5.46; Cu -3.58 4.41 -5.46; Cu 3.57 2.26 -6.80; Cu -3.58 2.26 -6.80; Cu 1.79 4.03 6.72; Cu -1.79 4.03 6.72; Cu 5.36 0.53 6.00; Cu 5.36 -2.93 5.37; Cu -0.01 -3.31 -7.55; Cu 1.78 -1.51 -7.93; Cu -1.79 -1.51 -7.93; Cu -0.01 0.22 -8.27; Cu 1.78 4.01 -7.17; Cu -1.79 4.01 -7.17; Cu 5.36 0.52 -6.47; Cu 5.36 -2.95 -5.84; Cu 1.78 1.90 8.11; Cu -1.79 1.90 8.11; Cu 3.57 0.23 7.81; Cu -3.58 0.23 7.81; Cu 3.57 -3.30 7.10; Cu -3.58 -3.30 7.10; Cu 1.78 1.89 -8.57; Cu -1.79 1.89 -8.57; Cu 3.57 -3.31 -7.56; Cu -3.58 -3.31 -7.56; Cu 3.57 0.22 -8.27; Cu -3.58 0.22 -8.27; Cu -0.01 3.63 8.43; Cu 5.36 -1.50 7.48; Cu -0.01 -1.80 9.18; Cu 5.36 4.03 6.71; Cu -0.01 3.62 -8.89; Cu 1.78 -3.67 8.77; Cu -1.80 -3.67 8.77; Cu 5.36 -1.51 -7.94; Cu -0.01 -1.81 -9.63; Cu 5.36 4.02 -7.17; Cu 1.78 -0.08 9.68; Cu -1.80 -0.08 9.68; Cu 3.57 3.63 8.44; Cu -3.58 3.63 8.44; Cu 5.36 1.90 8.11; Cu 3.57 -1.80 9.18; Cu -3.58 -1.80 9.18; Cu 1.78 -3.68 -9.22; Cu -1.79 -3.68 -9.22; Cu -0.01 1.51 10.01; Cu 3.57 3.62 -8.89; Cu -3.58 3.62 -8.89; Cu 5.36 1.89 -8.57; Cu 1.78 -0.08 -10.13; Cu -1.80 -0.08 -10.13; Cu 3.57 -1.81 -9.63; Cu -3.58 -1.81 -9.63; Cu -0.01 1.51 -10.47; Cu 3.57 1.51 10.01; Cu -3.59 1.51 10.01; Cu 1.78 3.23 10.15; Cu -1.80 3.23 10.15; Cu 5.36 -3.67 8.77; Cu 5.35 -0.08 9.68; Cu 1.78 -2.17 10.76; Cu -1.80 -2.17 10.76; Cu -0.01 -3.97 10.40; Cu 3.57 1.51 -10.47; Cu -3.59 1.51 -10.47; Cu 1.78 3.23 -10.60; Cu -1.80 3.23 -10.60; Cu 5.36 -3.68 -9.23; Cu 5.35 -0.08 -10.13; Cu -0.01 -3.97 -10.85; Cu 1.78 -2.17 -11.22; Cu -1.80 -2.17 -11.22; Cu 3.57 -3.97 10.40; Cu -3.59 -3.97 10.40; Cu 5.35 3.23 10.15; Cu -0.01 -0.60 11.92; Cu 3.57 -3.97 -10.85; Cu -3.59 -3.97 -10.85; Cu 1.78 1.24 11.92; Cu -1.80 1.24 11.92; Cu 5.35 -2.17 10.76; Cu -0.01 3.07 11.92; Cu 5.35 3.23 -10.60; Cu 3.57 -0.60 11.92; Cu -3.59 -0.60 11.92; Cu 5.35 -2.17 -11.22; Cu 1.78 -4.28 11.92; Cu -1.80 -4.28 11.92; Cu 3.57 3.07 11.92; Cu -3.59 3.07 11.92; Cu 5.35 1.24 11.92; Cu 5.35 -4.28 11.92"}, "run_times": ["relaxations with the learned potential PET-MAD, which propose the guest's sites, 4 runs (108 to 204 atoms): 190 to 465 s each on 16 vCPUs (AMD EPYC, Intel Xeon).", "r²SCAN relaxation, 3 runs (108 to 109 atoms): 95 to 154 s each on 8 vCPUs (AMD EPYC).", "r²SCAN single point, with a search for lower electronic states, in the DFT code, 3 runs (108 to 204 atoms): 36 to 81 s each on one H200.", "r²SCAN single point, with a search for lower electronic states, in the DFT code, 2 runs (108 to 109 atoms): 411 to 414 s each on 16 vCPUs (AMD EPYC).", "PBEsol stresses of the perfect crystal, for its lattice, in the DFT code (1 atoms): 4 s on 16 vCPUs (AMD EPYC).", "PBEsol single point, with a search for lower electronic states, in the DFT code, 2 runs (108 to 109 atoms): 22 to 26 s each on one H200.", "RPBE stresses of the perfect crystal, for its lattice, in the DFT code (1 atoms): 5 s on 16 vCPUs (AMD EPYC).", "RPBE single point, with a search for lower electronic states, in the DFT code (109 atoms): 30 s on one H200.", "RPBE single point, with a search for lower electronic states, in the DFT code, 6 runs (108 to 205 atoms): 30 to 58 s each on one H100.", "r²SCAN relaxation, 8 runs (204 to 205 atoms): 212 to 805 s each on 16 vCPUs (AMD EPYC, Intel Xeon).", "r²SCAN relaxation, 10 runs (203 to 205 atoms): 16 to 31 s each on one H100.", "r²SCAN single point, with a search for lower electronic states, in the DFT code, 8 runs (204 to 205 atoms): 62 to 90 s each on one H100.", "PBEsol single point, with a search for lower electronic states, in the DFT code, 5 runs (204 to 205 atoms): 35 to 50 s each on one H100.", "r²SCAN relaxation (204 atoms): 20 s on one H200."]}